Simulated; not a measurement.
{"formula": "Fr2Rb3F6", "space_group": "C2/m", "property": "band gap", "method": {"name": "HSE06, without phonons or spin–orbit coupling", "program": "dft", "known_error": "In our tests HSE06 and r²SCAN disagreed on which magnets are half-metals, as on Co₂MnSi and Co₂FeSi, and we have no test of one spin's gap against measurement."}, "notes": ["HSE06 exaggerates a metal's splitting of the spins, and can make a half-metal of one that really has no such gap, or no moments.", "The calculation keeps the crystal's symmetry, so it could miss a gap that needs orbitals or charges to order, or atoms to pair.", "The remaining notes are on the crystal's structure and ground state.", "Nearly all the compounds of Fr from which the hull is built are copies of like elements' compounds, so a missing competing phase is likelier than usual.", "Without a U, r²SCAN can turn an insulating oxide or halide with moments into a metal.", "r²SCAN can give a metal moments that are too large, or that the real one lacks, and can choose the wrong order."], "caution": "The crystal's structure or ground state is in some doubt; see the notes after the results.", "values": {"band_gap_eV": 0.0, "gap_of_one_spin_eV": 7.53, "sizes_of_the_largest_moments_within_atomic_spheres_μB": {"F": 0.16}}, "structure": {"cell": {"a": 7.256, "b": 12.062, "c": 7.25, "beta": 109.9}, "sites": [["Fr", "4g", 0, 0.1749, 0], ["Rb", "2c", 0, 0, 0.5], ["Rb", "4h", 0, 0.3464, 0.5], ["F", "4i", 0.2291, 0, 0.2659], ["F", "8j", 0.2306, 0.1776, 0.7119]], "relaxed_in": "r²SCAN", "starting_structure": "a guess, made by putting other elements into another crystal's structure, with its cell estimated from like compounds, by learned potentials and a fit to DFT's volumes"}, "ground_state": {"method": "r²SCAN", "program": "dft", "energy_above_hull_meV_per_atom": 72, "band_gap_eV": 0.0, "band_gap_with_spin_orbit_eV": 0.0, "magnetic_order": "ferromagnetic", "kind_of_order_is_decided_in_this_method": false}, "notes_on_the_results": {"notes": ["The bands touch, cross or nearly do, so any gap is under 0.05 eV.", "The band edges aren't followed once the gap has closed, so how far the bands overlap or have crossed is unknown.", "It is a half-metal in HSE06: the majority spin has a gap of 7.53 eV, with the Fermi level about 0.8 eV above the gap's lower edge.", "In r²SCAN it is a half-metal too.", "The remaining notes are on the crystal's structure and ground state.", "The magnetic order is undecided, since a rougher run with opposed spins, which are slight within the atomic spheres, ended near or below parallel spins and wasn't followed up."]}, "run_times": {"this_property": ["HSE06 single point with band energies (11 atoms, 63 k-points, bands at 15 k-points, spin-polarised): 67 s on 32 vCPUs (Intel Xeon)."]}}